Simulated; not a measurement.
{"formula": "CaLaPt8Ga2", "space_group": "P6/mmm", "property": "plasma frequency and Fermi velocity", "method": {"name": "r²SCAN", "program": "The DFT code and BoltzTraP2 26.3.1", "known_error": "In our tests on 28 metals, its plasma frequencies missed the measured ones by 13% in the median and were mostly too high, most of all in the magnets Fe and FeSn, at 1.7 and 2.6 times the measured."}, "notes": ["BoltzTraP2 interpolated the bands from 1296 irreducible k-points. The sums over the Fermi surface are at 300 K, without spin–orbit coupling. The plasma frequency is Drude's, unscreened. All electrons are taken to have one mean free path λ, which isn't calculated. Correlations that make electrons heavier are left out."], "values": {"plasma_frequency_eV": 3.75, "rms_fermi_velocity_1e5_m_per_s": 4.79, "resistivity_times_mean_free_path_1e-16_ohm_m2": 18.0, "lowest_plasma_frequency_eV": 3.38, "highest_plasma_frequency_eV": 4.41, "resistivity_times_mean_free_path_along_best_axis_1e-16_ohm_m2": 14.1, "resistivity_times_mean_free_path_along_worst_axis_1e-16_ohm_m2": 20.8}, "structure": {"cell": {"a": 5.497, "c": 8.367}, "sites": [["Ca", "1a", 0, 0, 0], ["La", "1b", 0, 0, 0.5], ["Pt", "2d", "1/3", "2/3", 0.5], ["Pt", "6i", 0.5, 0, 0.2332], ["Ga", "2c", "1/3", "2/3", 0]], "relaxed_in": "r²SCAN", "starting_structure": "a guess, made by putting other elements into another crystal's structure, and relaxing or resizing it with learned potentials"}, "ground_state": {"method": "r²SCAN", "program": "dft", "energy_above_hull_meV_per_atom": 3, "magnetic_order": "none"}, "notes_on_the_results": {"notes": ["The plasma frequency is 3.38 eV in the ab plane and 4.41 along c, with a root mean square of 3.75. On their own k-mesh, these sums have 0.43 states per eV and atom at the Fermi level.", "The resistivity times λ is 20.8 × 10⁻¹⁶ Ω m² in the ab plane and 14.1 along c, with a harmonic mean of 18.0."]}, "run_times": {"this_property": ["r²SCAN single point with band energies (12 atoms, 245 k-points, bands at 48 k-points): 25 s on 4 vCPUs (AMD EPYC).", "r²SCAN single point with band energies, 9 runs (12 atoms, 245 k-points): from 12 s (bands at 95 k-points) to 28 s (bands at 320 k-points) on 16 vCPUs (AMD EPYC), summing to 3.3 min.", "BoltzTraP2, band interpolation and Boltzmann transport, 5 runs (12 atoms, 7 bands): from 7 s (48 irreducible k-points) to 22 s (1,296 irreducible k-points) on 4 vCPUs (AMD EPYC), summing to 58 s.", "Together these used 59 vCPU-minutes."]}}